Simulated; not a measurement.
{"formula": "Ag2TiTe3O12", "space_group": "C2/m", "property": "lattice thermal conductivity", "of": {"temperature_K": 300}, "method": {"name": "harmonic phonons by finite displacements in r²SCAN", "program": "Our DFT code for the forces and phonopy 4.13 for the interpolation, with our own scripts for the force constants and sums", "known_error": "In our tests of r²SCAN, 11 of 136 crystals with a measured structure had an imaginary mode, and in 7 crystals whose lowest mode was at 20i to 73i cm⁻¹, VASP's lay within 9 cm⁻¹ of it."}, "notes": ["Wavevectors q are in the reciprocal axes of the conventional cell.", "The values leave out spin–orbit coupling.", "The remaining notes are on the crystal's structure and ground state.", "r²SCAN puts Cu's and Ag's filled d levels too high, so such a compound's gap is typically 0.8 to 1.5 eV too narrow, and can close."], "caution": "Some of these results are doubtful; see the notes after them.", "structure": {"cell": {"a": 12.376, "b": 7.145, "c": 7.17, "beta": 124.85}, "sites": [["Ag", "4e", 0.25, 0.25, 0], ["Ti", "2c", 0, 0, 0.5], ["Te", "2a", 0, 0, 0], ["Te", "4f", 0.25, 0.25, 0.5], ["O", "4i", 0.0679, 0, 0.8225], ["O", "4i", 0.3215, 0, 0.5659], ["O", "8j", 0.1283, 0.1909, 0.5677], ["O", "8j", 0.1268, 0.1968, 0.1752]], "relaxed_in": "r²SCAN", "starting_structure": "a guess, made by putting other elements into another crystal's structure, and relaxing or resizing it with learned potentials"}, "values": {"conductivity_W_per_m_K": null}, "ground_state": {"method": "r²SCAN", "program": "our DFT code", "energy_above_hull_meV_per_atom": 0, "magnetic_order": "none"}, "notes_on_the_results": {"notes": ["No conductivity was calculated, since the Boltzmann equation needs every phonon to be real.", "There are imaginary modes at 4 of the 6 wavevectors that were calculated. The lowest calculated mode is 11i cm⁻¹ at q = (1, 0, 1/2). It has 100% of its kinetic energy on Ag. Ag moves furthest. So the crystal would probably distort at 0 K, unless zero-point motion prevents it. Heat can make such a structure stable, which harmonic phonons can't show."]}, "run_times": {"this_property": ["Our DFT code, r²SCAN single point, 144 runs: from 10 s (18 atoms, 128 k-points) to 52 s (36 atoms, 64 k-points) on 16 vCPUs (AMD EPYC), summing to 73 min.", "Our DFT code, r²SCAN DFPT permittivity and Born charges with their ground state (18 atoms, 72 k-points, further k-points of its own for the field's response): 64 s on 16 vCPUs (AMD EPYC).", "phonopy, phonon spectrum and thermal properties from given force constants (18 atoms): 9 s on 4 vCPUs (AMD EPYC).", "phonopy, phonon density of states from given force constants (18 atoms): 4 s on 4 vCPUs (AMD EPYC).", "Together these used 20 vCPU-hours."]}}